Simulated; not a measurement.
{"formula": "Gd2Pt4ZnSi3", "space_group": "P-4m2", "property": "Bader charges", "method": {"name": "r²SCAN, with Bader's analysis of the density", "program": "our DFT code", "known_error": "In our tests on over 100 crystals, our DFT code's and VASP's mean charges of an element differed by 0.01 e in the median, and by about 0.3 e at most, in perchlorates, where our DFT code's match a calculation with all the electrons."}, "notes": ["Sites are numbered by element in the order of the structure's list, and are given only where an element's atoms differ by 0.05 e or more.", "A Bader charge is not an oxidation state: in a salt it's usually smaller, and in an alloy it also counts how the atoms share the space.", "Our own script averages the atoms' charges, and gives any maximum of the density on a bond between two like atoms of a non-metal or metalloid to those atoms.", "Electrons between the atoms, as in an electride, count as an atom's unless the density has a maximum there.", "The values leave out spin–orbit coupling.", "The remaining notes are on the crystal's structure and ground state.", "r²SCAN can choose the wrong magnetic order in a metal."], "structure": {"cell": {"a": 4.193, "c": 9.978}, "sites": [["Gd", "2g", 0, 0.5, 0.254], ["Pt", "1a", 0, 0, 0], ["Pt", "1b", 0.5, 0.5, 0], ["Pt", "2g", 0, 0.5, 0.635], ["Zn", "1c", 0.5, 0.5, 0.5], ["Si", "1d", 0, 0, 0.5], ["Si", "2g", 0, 0.5, 0.87]], "relaxed_in": "r²SCAN", "starting_structure": "a guess, made by putting other elements into another crystal's structure, and relaxing or resizing it with learned potentials"}, "values": {"mean_charges_e": {"Gd": 1.72, "Pt": -1.6, "Zn": 0.38, "Si": 0.86}, "charges_of_unlike_sites_e": {"Pt1": -1.32, "Pt2": -1.34, "Pt3": -1.86, "Si1": 0.53, "Si2": 1.02}, "mean_basin_volumes_Å3": {"Gd": 16.8, "Pt": 23.4, "Zn": 12.2, "Si": 12.1}}, "ground_state": {"method": "r²SCAN", "program": "our DFT code", "energy_above_hull_meV_per_atom": 0, "magnetic_order": "antiferromagnetic"}, "run_times": {"this_property": ["Our DFT code, r²SCAN single point with Bader charges (20 atoms, 288 k-points, spin-polarised): 5.7 min on 16 vCPUs (Intel Xeon)."]}}